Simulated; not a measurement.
{"capacitor": "A film of wurtzite Al₀.₆₇Sc₀.₃₃N (0001), 8 cation planes thick, at the polar bulk's lattice, between Pt(111) electrodes, polarised upwards, with one added H atom in the layer of cation plane 5", "model": "It's a periodic stack at 0 K, which starts as one domain with abrupt, coherent interfaces, though the search may move their outermost anions. One slab of the electrode joins the film's top to the next image's bottom, which shorts the capacitor. The cell's area is 55.3 Å², each plane has 6 of the film's cations, and the electrodes are strained onto it. The alloy is one ordered arrangement, with the same composition in every layer, and its rarer cations in zigzag chains of neighbours across the film, so its gap can differ from a random alloy's. Unless a change is named, the film starts stoichiometric, in whole bilayers. Polarisation is counted from the flat, layered form's, so it points to the metal-polar face.", "method": "Plane-wave PAW DFT in VASP 6.6.1 at 520 eV, with 3 irreducible k-points, Gaussian smearing of 0.15 eV and no spin. For each face the learned potential PET-MAD proposed structures, from a basin-hopping search of the registry and the outermost atoms' places, at one orientation of the electrode. Where it found several low ones, they were ranked by three DFT steps each, in a film of 6 cation planes whose middle was held as in the bulk. The whole stack's atoms and its third cell vector were then relaxed in r²SCAN+rVV10, with PET-MAD proposing the steps. Every other method is a single point on that structure. In that relaxed stack PET-MAD tried 24 places for the atom. After three DFT steps its best starts had 0.00 eV and 0.04 eV over the one that was relaxed in r²SCAN+rVV10, as a neutral cell. The defect repeats every 55 Å² (1.8×10¹⁴ cm⁻²), with its nearest image 5.6 Å away. A defect can trade electrons with the electrodes, and a charged one is then a sheet of charge, which can cost more than a dilute one would. The H comes from H₂ at 0 K, with no zero-point energy or correction of the molecule's binding. Where atoms took each other's sites, the defect is given where it ended. The bands' shifts are those of the electrostatic potential at the cations. A barrier is the distance from the Fermi level to the film's band edge, extrapolated to its outermost cations along the straight line of the electrostatic potential at its middle's atoms, whose slope is the field. In a polar (001) fluorite that line is fitted with a tail from each face, which falls to 31% a plane, so its field is the one that the middle would have without the faces' distortions. r²SCAN+rVV10's edges are those of a crystal that repeats the film's middle, on a Γ-centred mesh and without spin–orbit coupling. A layer's offset is null where it lacks a fifth or more of the bulk's anions.", "known_errors": "These energies have no measured values to be checked against. Faces of nearly the same energy can have very different barriers, and the search can miss a lower one. Between HfO₂, Hf₀.₅Zr₀.₅O₂ and ZrO₂ on one electrode, beyond the usual shift between those films, 30% of the barriers differed by over 0.25 eV (14% of their mean), and the worst by 2.5 eV, which can reverse the change on switching. So such a difference may come from the face that was found, and not from the film or electrode.", "numerical_checks": "The relaxation took 4 DFT points, and left a largest force of 0.027 eV/Å. A single point with spin ended with moments of up to 0.18 µB, on Pt, and an energy 0.018 eV a cell lower.", "the_film's_bulk": {"lattice": "stress-free", "atoms_in_its_cell": 12, "that_cell's_r²SCAN+rVV10_edges_A": [5.636, 5.657, 4.96], "angles_deg": [90.0, 90.0, 119.9], "gaps_eV": {"r²SCAN+rVV10": 3.28, "PBEsol": 2.8, "LDA": 2.75, "RPBE": 2.94, "TASK": 3.93, "HSE06": 4.2}, "the_polar_phase's_r²SCAN+rVV10_polarisation_across_the_film_uC_per_cm2": 106.3, "its_PBEsol_optical_permittivity": 5.7}, "the_electrodes": {"crystal": "fcc Pt", "face": "Pt(111)", "r²SCAN+rVV10_bulk_a_b_c_A": [3.935, 3.935, 3.935], "principal_strains_to_fit_the_film_percent": [1.8, 1.3], "atomic_planes": 5, "atoms_in_its_first_plane": {"Pt": 8}}, "energy_to_make_it_eV": {"r²SCAN+rVV10": 0.53, "PBEsol": 0.41, "LDA": 0.28, "RPBE": 0.7, "the_methods_agree_in_sign": "yes", "PBEsol_on_a_finer_k-mesh": 0.42, "r²SCAN+rVV10_with_spin": 0.53}, "without_the_defect": {"outcome": "It stays polar, with 102% of the bulk's polarisation across its middle.", "r²SCAN+rVV10_barriers_at_the_bottom_and_top_eV": {"for_electrons": [1.89, 2.22], "for_holes": [1.45, 1.12]}, "r²SCAN+rVV10_upward_field_MV_per_cm": 1.9}, "r²SCAN+rVV10_surroundings": {"the_moved_or_added_atom": {"height_above_the_bottom_cation_plane_A": 8.94, "its_nearest_atoms_A": "N 1.03; Al 2.09; Al 2.09; Sc 2.19; N 2.39; N 2.39; N 2.73; N 2.74", "Bader_charge_e": 0.36}, "electrons_that_the_electrode's_own_atoms_gain_at_the_bottom_and_top_by_Bader": [0.14, 0.22], "cation_planes_from_the_bottom": {"height_A": [0.0, 2.49, 4.96, 7.41, 9.98, 12.49, 15.0, 17.56], "cations'_offset_above_their_layer's_anions_A": [0.4, 0.46, 0.46, 0.45, 0.55, 0.56, 0.56, 0.61], "that_offset_in_the_bulk_A": [0.5, 0.5, 0.5, 0.5, 0.5, 0.5, 0.5, 0.5], "states_at_the_Fermi_level_per_eV_and_cation": [0.02, 0.0032, 0.00036, 9.8e-05, 0.0002, 0.00053, 0.0083, 0.018], "cations'_mean_Bader_charge_e": [2.23, 2.23, 2.23, 2.23, 2.23, 2.22, 2.22, 2.18], "that_offset_without_the_defect_A": [0.44, 0.52, 0.52, 0.51, 0.51, 0.51, 0.51, 0.56], "the_defect's_shift_of_the_bands_against_the_Fermi_level_eV": [-0.17, -0.37, -0.54, -0.66, -0.95, -0.62, -0.38, -0.17]}}, "r²SCAN+rVV10_structure": {"formula": "Sc16N48Al32Pt40H1", "cell_A": [[5.636, 0.0, 0.0], [0.0, 9.81, 0.0], [1.795, -0.711, 31.538]], "only_these_atoms_are_printed": "those within 4.5 Å of the defect", "atoms_x_y_z_A": "N 2.09 0.04 4.70; Al 2.91 1.76 4.99; Al 2.91 8.13 4.99; N 2.99 1.84 6.89; N 2.99 8.05 6.89; N 5.54 0.04 7.05; Sc 1.98 0.04 7.10; Al 4.77 1.72 7.47; Al 4.77 8.16 7.47; Al 1.95 3.26 7.51; Al 1.95 6.62 7.51; H 3.16 0.04 8.94; N 4.72 1.79 9.38; N 4.72 8.09 9.38; N 1.89 3.15 9.39; N 1.89 6.73 9.39; N 2.28 0.04 9.46; Sc 0.11 0.04 9.85; Al 0.12 3.26 10.00; Al 0.12 6.62 10.00; Al 2.97 1.80 10.05; Al 2.97 8.08 10.05; N 3.02 1.81 11.90; N 3.02 8.07 11.90; N 5.64 0.04 11.98; Sc 2.06 0.04 12.49; Al 4.82 1.70 12.50; Al 4.82 8.18 12.51"}, "run_times": ["r²SCAN+rVV10 relaxation of the film's bulk crystal in VASP (12 atoms): 1,844 s on 32 vCPUs (AMD EPYC).", "r²SCAN+rVV10, PBEsol, LDA, RPBE, TASK band edges of the film's bulk crystal in VASP (12 atoms): 82 s on 32 vCPUs (Intel Xeon).", "HSE06 band edges of the film's bulk crystal in VASP (12 atoms): 927 s on 32 vCPUs (AMD EPYC).", "r²SCAN+rVV10 Berry phases and PBEsol optical permittivity of the film's bulk crystal in VASP (12 atoms): 672 s on 32 vCPUs (AMD EPYC).", "r²SCAN+rVV10 relaxation of an electrode's bulk crystal in VASP (4 atoms): 309 s on 16 vCPUs (AMD EPYC).", "r²SCAN+rVV10 relaxation and single points of a molecule in VASP (2 atoms): 117 s on 16 vCPUs (AMD EPYC).", "search for an interface's structure with the learned potential PET-MAD, 2 runs (88 atoms): 387 to 503 s each on 32 vCPUs (AMD EPYC, Intel Xeon).", "first relaxation of a capacitor with the learned potential PET-MAD, 7 runs (112 to 136 atoms): 14 to 24 s each on 8 vCPUs (AMD EPYC).", "r²SCAN+rVV10 relaxation of a capacitor in VASP, with steps from PET-MAD, 9 runs (112 to 137 atoms): 1,285 to 3,436 s each on 32 vCPUs (AMD EPYC, Intel Xeon).", "search for a defect's site with the learned potential PET-MAD (136 atoms): 96 s on 32 vCPUs (AMD EPYC).", "r²SCAN+rVV10 single point of a capacitor in VASP, with Bader charges by critic2, 2 runs (136 to 137 atoms): 662 to 1,056 s each on 32 vCPUs (AMD EPYC, Intel Xeon).", "PBEsol, LDA, RPBE single points of a capacitor in VASP, 2 runs (136 to 137 atoms): 949 to 996 s each on 32 vCPUs (AMD EPYC, Intel Xeon).", "PBEsol single point of a capacitor in VASP, 2 runs (136 to 137 atoms): 741 to 1,068 s each on 32 vCPUs (AMD EPYC, Intel Xeon).", "r²SCAN+rVV10 single point of a capacitor with spin in VASP, 2 runs (136 to 137 atoms): 1,693 to 4,445 s each on 32 vCPUs (Intel Xeon).", "TASK single point of a capacitor in VASP (136 atoms): 928 s on 32 vCPUs (Intel Xeon).", "r²SCAN+rVV10 band edges and Berry phase of a crystal that repeats the film's middle in VASP (12 atoms): 83 s on 32 vCPUs (AMD EPYC)."]}